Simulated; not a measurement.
{"material": "Pm-3m ScAl₃(110) on C2/c ZrMo₂O₈(001)", "family": "metals on semiconductors and insulators", "design": {"substrate": "ZrMo2O8", "film": "ScAl3", "fit": 1}, "method": "One abrupt interface between two stoichiometric slabs in vacuum, at 0 K, with the film strained to the substrate. Indices are on the axes of each space group's standard setting. Each crystal was relaxed beforehand in r²SCAN+rVV10 in VASP. The learned potential PET-MAD ranked its faces and endings, and with D3 chose the arrangement, and but for magnetic metals and some other magnets set the film's thinning and inner displacements and each slab's far face, which DFT holds as they are. r²SCAN+rVV10 in our DFT code (PAW, 480 eV, dipole correction) relaxed up to 6 Å on each side of the interface, and the same atoms of each slab alone, for up to three pairs of endings. The values are those of the pair with the highest work of separation less the cost of its two cuts, which is the potential's less what the bare slabs gain in DFT. Band edges are those of the unstrained bulk crystals in HSE06, plus any spin–orbit shift from r²SCAN in VASP, lined up by the atoms' potentials in each slab's middle, and followed to the interface along any field there.", "check_against_measurements": {"summary": "The barriers were compared with published measurements on 249 pairs, whatever face was measured and with a pair's two barriers related by its measured gap, and were 0.45 eV off for electrons and 0.53 for holes (root mean square), with the largest misses on wide gaps. Their differences between two substrates under one metal beat predicting none, though for electrons only narrowly without the gaps of over 5 eV, but those between two metals on one substrate didn't: they were 0.44 eV off against 0.38, though 70% of those measured at 0.2 eV or more had the right sign. The works were compared with those of 62 pairs, mostly from liquid drops on ceramics or glass and then raised by 28% (the median by which the solid metals' calculated surface energies exceed their liquids' measured surface tensions), and were 0.76 J/m² too high on average, most of all on nitrides, SiC and diamond, and their differences were worse than predicting none (1.04 against 0.54 J/m²). The dipole is unchecked. Where two metals' barriers were calculated to differ by 0.65 eV or more, the measured difference was typically a third of that, so a ranking of metals is the calculation's, and may not hold in real contacts. The 25 electron barriers that were calculated at 0.6 eV or less, with 1.5 eV or more for holes, were 0.5 eV too low on average. About a fifth of the library was added after this comparison: most of its magnets, ordered alloys and semimetals, every crystal of over 24 atoms, and those with Pr, Nd or a noble gas. Eleven electron barriers with those metals, seven of them Cr's, were then 0.77 eV off, or 0.43 without Cr on BN, which was 2.2 eV too low. Three more were stopped unfinished.", "properties": {"electron barrier": {"bar": "missed, with an error in a change of substrate of 0.63 eV, against a bar of 0.40 and 1.31 for predicting no change", "least_change_taken_as_resolved": "0.65 eV"}, "hole barrier": {"bar": "missed, with an error in a change of substrate of 0.80 eV, against a bar of 0.40 and 1.71 for predicting no change", "least_change_taken_as_resolved": "0.8 eV"}}, "failed": {"a barrier's change between two metals on one substrate": "an error of 0.44 eV, against a bar of 0.40 and 0.38 for predicting no change", "work of separation": "an error in a change of 1.04 J/m², against a bar of 0.45 and 0.54 for predicting no change"}}, "known_limit": "Against measurements of liquid metals on crystals with a gap, this method's works of separation did worse than predicting no change. They are those of ideal, clean faces, and can be many times the measured ones, above all on diamond, SiC and nitrides.", "warnings": ["Nothing tests how far the two crystals would react in time, or whether this interface could be grown. Other faces, endings or oxygen contents can give very different values."], "caution": "Some of these results are doubtful; see the notes after them.", "substrate": {"formula": "ZrMo2O8", "space_group": "C2/c", "lattice_lengths_A": [11.479, 7.852, 7.46], "face": "(001)", "cells_in_the_ending": 1, "outer_planes_before_relaxing": "O₂, O₂ at 0.8 Å, ZrMo₂ at 1.2 Å, O₂ at 1.6 Å", "on_the_relaxed_bare_face": "each element's outermost atom lies at a depth of 0.0 Å for O, 1.2 Å for Zr and 1.3 Å for Mo", "hse06_gap_eV": 4.33, "r2scan_rvv10_gap_without_spin_orbit_coupling_eV": 3.3, "spin_orbit_coupling_included": true, "bare_ionisation_energy_eV": 9.1, "bare_electron_affinity_eV": 4.77}, "film": {"formula": "ScAl3", "space_group": "Pm-3m", "lattice_lengths_A": [4.079, 4.079, 4.079], "face": "(110)", "cells_in_the_ending": 1, "outer_planes_before_relaxing": "ScAl, Al₂ at 1.4 Å, ScAl at 2.9 Å", "on_the_relaxed_bare_face": "each element's outermost atom lies at a depth of 0.0 Å for Sc and 0.0 Å for Al", "note": "The lattice lengths are the unstrained crystal's, and the bare levels the strained film's.", "bare_work_function_eV": 3.49}, "fit": "2 cells of ScAl₃(110) on 1 of ZrMo₂O₈(001), with [1-1-1] along [1-10], in 45.1 Å² and 98 atoms; the film is strained by −0.5% and −3.8% in the plane and +1.6% along its normal", "values": {"electron_barrier_eV": 0.38, "hole_barrier_eV": 3.95, "work_of_separation_J_per_m2": 2.67, "shortest_distance_across_A": 1.78, "interface_dipole_eV": -1.66}, "standard_errors": {"electron_barrier_eV": 0.2, "hole_barrier_eV": 0.2, "interface_dipole_eV": 0.2}, "definitions": {"electron_barrier_eV": "The substrate's conduction edge less the Fermi level.", "hole_barrier_eV": "The Fermi level less the substrate's valence edge.", "work_of_separation_J_per_m2": "The energy to part the interface into two relaxed slabs, with the film still strained.", "shortest_distance_across_A": "The shortest distance between an atom of the substrate and one of the film.", "interface_dipole_eV": "How far joining raises the film's levels against the substrate's, from where a common vacuum level puts them.", "standard_errors": "Rough allowances for tied endings, a field in a slab, charge in r²SCAN's bands or a semimetal's gap on the k-mesh. They aren't statistical, and leave out the method's own error."}, "search": ["the learned potential PET-MAD, with D3's dispersion, relaxed 32 placings of 2 pairs of endings, and has a work of separation of 2.91 J/m² for this one", "ZrMo₂O₈ ends, before relaxing and in one cell of its face, in O₂, O₂ at 0.8 Å, ZrMo₂ at 1.2 Å, O₂ at 1.6 Å", "ScAl₃ ends, before relaxing and in one cell of its face, in ScAl, Al₂ at 1.4 Å, ScAl at 2.9 Å"], "other_endings": ["in the same DFT with ScAl₃ ending in Al₂, ScAl at 1.4 Å, Al₂ at 2.9 Å, which ranks 0.57 J/m² behind: electron barrier 0.45 eV, hole barrier 3.88 eV, dipole −1.10 eV and work of separation 2.11 J/m², with a bare work function of 4.12 eV for ScAl₃ and Al–O nearest across (its joined cell's furthest atom, of Al, moved 1.80 Å; less sure, for a rearranged joined cell)"], "bonding": "shortest distance across 1.78 Å (Al–O, the film's atom first); contacts within 1.17 times their covalent radii and 0.7 Å of both atoms' shortest: Al–O 8.9 per nm² at 1.78–1.91 Å, Sc–O 11.1 per nm² at 2.00–2.09 Å", "structure": {"cell_A": [[6.954, 0.0, 0.0], [2.52, 6.481, 0.0], [0.0, 0.0, 43.2]], "symbols": "O O O O Mo Zr Mo O O O O O O O O Mo Zr Mo O O O O O O O O Mo Zr Mo O O O O O O O O Mo Zr Mo O O O O O O O O Mo Zr Mo O O O O O O O O Mo Zr Mo O O O O Al Al Sc Al Al Al Sc Al Al Al Sc Al Al Al Sc Al Al Al Sc Al Al Al Sc Al Al Al Sc Al Al Al Sc Al", "substrate_atoms": 66, "positions_from_the_learned_potential_A": [[4.47, 0.0, 6.76], [7.08, 1.48, 6.93], [5.86, 3.84, 7.71], [8.52, 4.08, 7.55], [5.73, 6.42, 8.01], [8.94, 6.14, 8.0], [7.24, 2.9, 8.03], [4.04, 5.75, 7.73], [2.8, 1.54, 8.39], [7.09, 5.94, 9.2], [6.6, 1.32, 9.25], [7.4, 3.37, 9.98], [2.42, 5.29, 10.02], [3.98, 3.04, 10.62], [5.2, 5.46, 10.81], [6.64, 1.82, 11.14], [7.31, 5.13, 11.17], [3.69, 4.6, 11.18], [5.27, 0.74, 11.44], [0.99, 0.94, 11.74], [6.47, 3.33, 12.22], [2.0, 4.55, 12.34], [4.19, 4.44, 13.11], [6.68, 5.66, 13.23], [2.69, 1.52, 13.78], [5.38, 1.75, 14.05], [2.48, 4.36, 14.25], [5.84, 3.8, 14.3], [4.01, 0.65, 14.35], [7.92, 3.49, 14.56], [9.11, 5.92, 14.83], [3.81, 3.69, 15.38], [5.85, 5.58, 15.49], [4.01, 1.17, 16.27], [6.05, 3.05, 16.38], [0.75, 0.83, 16.93], [1.94, 3.25, 17.2], [5.84, 6.09, 17.41], [4.02, 2.94, 17.46], [7.38, 2.38, 17.51], [4.48, 4.99, 17.71], [7.17, 5.22, 17.98], [3.18, 1.09, 18.53], [5.67, 2.3, 18.65], [0.9, 2.19, 19.42], [3.39, 3.41, 19.53], [8.78, 5.64, 20.21], [4.52, 5.98, 20.42], [6.14, 2.17, 20.53], [2.57, 1.55, 20.56], [3.19, 4.81, 20.72], [4.67, 1.25, 20.89], [5.85, 3.69, 21.19], [7.5, 1.47, 21.66], [2.53, 3.25, 21.86], [3.16, 5.32, 22.7], [2.84, 0.75, 22.66], [7.43, 4.81, 23.47], [5.74, 0.94, 23.65], [2.15, 3.9, 23.75], [0.93, 0.67, 23.5], [6.66, 6.42, 23.73], [7.73, 2.32, 24.8], [3.8, 3.2, 24.56], [1.78, 4.52, 25.88], [4.84, 6.16, 24.91], [5.85, 3.77, 36.43], [8.33, 5.46, 36.44], [1.24, 3.0, 34.96], [5.83, 1.37, 35.15], [8.3, 5.44, 33.57], [5.89, 3.79, 33.57], [5.83, 1.38, 32.08], [1.25, 3.0, 32.08], [5.88, 3.79, 30.59], [8.3, 5.45, 30.61], [1.23, 3.01, 29.23], [5.83, 1.37, 29.11], [8.35, 5.51, 27.48], [5.91, 3.78, 27.68], [5.41, 2.18, 25.22], [1.2, 2.9, 26.43], [1.11, 0.53, 36.43], [3.59, 2.22, 36.44], [5.98, 6.24, 34.96], [3.62, 4.61, 35.15], [3.56, 2.2, 33.57], [1.15, 0.55, 33.57], [3.62, 4.62, 32.08], [5.99, 6.24, 32.08], [1.17, 0.55, 30.61], [3.56, 2.18, 30.59], [6.02, 6.21, 29.15], [3.6, 4.63, 29.1], [3.61, 2.25, 27.74], [1.1, 0.55, 27.82], [3.81, 4.73, 26.0], [3.55, 0.06, 26.29]], "relaxed_positions_A": [[4.47, 0.0, 6.76], [7.08, 1.48, 6.93], [5.86, 3.84, 7.71], [8.52, 4.08, 7.55], [5.73, 6.42, 8.01], [8.94, 6.14, 8.0], [7.24, 2.9, 8.03], [4.04, 5.75, 7.73], [2.8, 1.54, 8.39], [7.09, 5.94, 9.2], [6.6, 1.32, 9.25], [7.4, 3.37, 9.98], [2.42, 5.29, 10.02], [3.98, 3.04, 10.62], [5.2, 5.46, 10.81], [6.64, 1.82, 11.14], [7.31, 5.13, 11.17], [3.69, 4.6, 11.18], [5.27, 0.74, 11.44], [0.99, 0.94, 11.74], [6.47, 3.33, 12.22], [2.0, 4.55, 12.34], [4.19, 4.44, 13.11], [6.68, 5.66, 13.23], [2.69, 1.52, 13.78], [5.38, 1.75, 14.05], [2.48, 4.36, 14.25], [5.84, 3.8, 14.3], [4.01, 0.65, 14.35], [7.92, 3.49, 14.56], [9.11, 5.92, 14.83], [3.81, 3.69, 15.38], [5.85, 5.58, 15.49], [4.01, 1.17, 16.27], [6.05, 3.05, 16.38], [0.75, 0.83, 16.93], [1.94, 3.25, 17.2], [5.84, 6.09, 17.41], [4.02, 2.94, 17.46], [7.38, 2.38, 17.51], [4.48, 4.99, 17.71], [7.17, 5.22, 17.98], [3.18, 1.09, 18.53], [5.67, 2.3, 18.65], [0.9, 2.19, 19.42], [3.39, 3.41, 19.53], [8.85, 5.74, 20.13], [4.59, 6.01, 20.41], [6.15, 2.16, 20.55], [2.57, 1.58, 20.6], [3.23, 4.87, 20.68], [4.66, 1.26, 20.92], [5.84, 3.7, 21.17], [7.49, 1.5, 21.68], [2.51, 3.31, 21.82], [3.2, 5.35, 22.61], [2.78, 0.83, 22.68], [7.56, 4.89, 23.55], [5.79, 0.95, 23.68], [2.18, 3.95, 23.69], [0.92, 0.67, 23.58], [6.65, 6.51, 23.74], [7.82, 2.39, 24.77], [3.87, 3.38, 24.53], [1.83, 4.55, 25.92], [4.82, 6.21, 24.94], [5.86, 3.79, 36.51], [8.34, 5.49, 36.51], [1.26, 3.02, 35.04], [5.85, 1.39, 35.22], [8.31, 5.46, 33.64], [5.91, 3.81, 33.64], [5.85, 1.4, 32.15], [1.26, 3.02, 32.15], [5.91, 3.82, 30.66], [8.3, 5.47, 30.68], [1.25, 3.05, 29.29], [5.84, 1.4, 29.2], [8.35, 5.54, 27.49], [5.95, 3.8, 27.72], [5.34, 2.21, 25.21], [1.19, 2.95, 26.43], [1.12, 0.55, 36.51], [3.61, 2.24, 36.51], [6.0, 6.26, 35.04], [3.63, 4.63, 35.22], [3.57, 2.22, 33.64], [1.17, 0.57, 33.64], [3.63, 4.64, 32.15], [6.0, 6.26, 32.15], [1.18, 0.58, 30.66], [3.57, 2.2, 30.66], [6.03, 6.23, 29.18], [3.62, 4.66, 29.17], [3.6, 2.28, 27.77], [1.1, 0.61, 27.85], [3.84, 4.78, 26.09], [3.56, 0.1, 26.29]], "largest_force_eV_per_A": 0.059}, "notes_on_the_results": {"warnings": ["The Fermi level has reached r²SCAN's own conduction band, whose carriers hold it back, so the barriers are less sure. The edges are read just behind the relaxed atoms.", "The joined cell has rearranged, moving an atom of O in ZrMo₂O₈ by 1.4 Å and an atom of Sc in ScAl₃ by 1.4 Å, and another search could end elsewhere."]}, "run_times": ["structure search with the learned potential PET-MAD and D3 (98 atoms): 322 s on 16 vCPUs (AMD EPYC).", "r²SCAN+rVV10 potentials and edges of a bulk crystal in our DFT code (22 atoms): 9 s on 16 vCPUs (AMD EPYC).", "HSE06 band edges of a bulk crystal in our DFT code (22 atoms): 20 s on 60 vCPUs (AMD EPYC).", "r²SCAN+rVV10 relaxation of a slab in our DFT code, 5 runs (32 to 98 atoms): 24 to 670 s each on 16 vCPUs (AMD EPYC, Intel Xeon).", "r²SCAN+rVV10 single point of a slab in our DFT code, 5 runs (32 to 98 atoms): 15 to 396 s each on 16 vCPUs (AMD EPYC, Intel Xeon)."]}